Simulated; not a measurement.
{"formula": "ScMn3Ge2", "space_group": "P6_3/mmc", "property": "orbital make-up of the electronic states", "method": {"name": "r²SCAN, with Löwdin's projections of the states", "program": "our DFT code", "known_error": "In our tests on 61 crystals, our DFT code and VASP agreed within 0.05 eV on a centre and 1 point on a share nine times in ten, but another choice of orbitals often changes a share by 10 to 60% of itself, and typically moves a centre by 0.1 eV, or by 0.3 for an early metal's d and 0.7 for a metal's p."}, "notes": ["Our DFT code projects the states on free atoms' orbitals, made orthogonal by Löwdin's method, and our own script averages over energy, so counts and shares are approximate.", "A shell's centre is the mean energy of the middle 80% of its filled states, over all its element's atoms, and its marks are the means around their 10% and 90% points. Its count includes its share of the bonds, so a formally empty shell has one too.", "Energies are from the Fermi level, and states are counted down to −12 eV, or −17 for Sc 3d, Ge 4s and Ge 4p. A shell may have gaps between its marks, so its centre is a mean and needn't be a level. Weight in a distant band can pull a mark far out, and the centre too.", "Densities of states are of both spins, and are converged to about 5%, except beside narrow peaks and in dips. Those at the Fermi level are averaged over about 0.1 eV, so beside a steep edge they take in its tail.", "The rest of the states lies in shells that aren't named, such as most elements' outer s, or in no orbital, as between the atoms. Most metals' empty p shells aren't projected on, so their neighbours' counts and shares take in part of that weight.", "The d shell of Sc is wide enough to take in part of the neighbours' states, so its weight in the filled states and at the Fermi level can be too high.", "The remaining notes are on the crystal's structure and ground state.", "r²SCAN can give a metal moments that are too large, or that the real one lacks, and can choose the wrong order.", "r²SCAN's large moments on Mn made several metals' volumes over 5% too large in our tests."], "values": {"filled_shells": {"Sc 3d": {"electrons_per_atom": 1.9, "centre_eV": -2.18, "lower_mark_eV": -6.3, "upper_mark_eV": -0.4}, "Mn 3d": {"electrons_per_atom": 5.6, "centre_eV": -3.27, "lower_mark_eV": -4.7, "upper_mark_eV": -1.1}, "Ge 4s": {"electrons_per_atom": 1.5, "centre_eV": -9.33, "lower_mark_eV": -10.6, "upper_mark_eV": -4.7}, "Ge 4p": {"electrons_per_atom": 3.5, "centre_eV": -3.39, "lower_mark_eV": -5.6, "upper_mark_eV": -1.0}}, "states_at_the_fermi_level_per_eV_per_atom": 0.58, "mean_states_per_eV_per_atom_in_ranges_from_the_fermi_level": {"−1.5 to 0 eV": 0.54, "−0.3 to 0 eV": 0.55, "0 to 0.3 eV": 0.62, "0 to 1.5 eV": 0.93}, "shares_at_the_fermi_level_percent": {"Mn 3d": 57, "Sc 3d": 20, "Ge 4p": 11, "Ge 4s": 1, "the rest": 12}, "states_at_the_fermi_level_per_eV_per_atom_of_its_element": {"Sc 3d": 0.7, "Mn 3d": 0.66, "Ge 4s": 0.01, "Ge 4p": 0.18}}, "structure": {"cell": {"a": 4.186, "c": 12.952}, "sites": [["Sc", "2b", 0, 0, 0.25], ["Mn", "2a", 0, 0, 0], ["Mn", "4f", "1/3", "2/3", 0.0818], ["Ge", "4f", "1/3", "2/3", 0.6271]], "relaxed_in": "r²SCAN", "starting_structure": "a guess, made by putting other elements into a known structure and scaling its cell"}, "ground_state": {"method": "r²SCAN", "program": "our DFT code", "energy_above_hull_meV_per_atom": 66, "magnetic_order": "ferrimagnetic"}, "notes_on_the_results": {"notes": ["Within 1.5 eV of the Fermi level the density of states, per eV and atom and averaged over about 0.1 eV, is highest (1.67) at +1.45 eV. Within 1.5 eV of the Fermi level it is lowest (0.34) at −0.45 eV."]}, "run_times": {"this_property": ["Our DFT code, r²SCAN single point with density of states (12 atoms, 300 k-points, 1,620-point k-mesh for the density of states, spin-polarised): 33 s on 16 vCPUs (AMD EPYC)."]}}